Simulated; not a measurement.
{"property": "nucleation of a metal on a surface: a small cluster, flat against heaped", "metal": "Ir", "atoms": 5, "substrate": "graphene", "series": ["Ir clusters on graphene, by the number of atoms", "Clusters of 5 atoms on graphene, by the metal", "Clusters of 5 Ir atoms, by the substrate"], "slab": "It's one free-standing layer. Its cell has 50 atoms.", "method": "Plane-wave PAW DFT in our DFT code, with a dipole correction, a 4×4 k-mesh and 0.05 eV of Gaussian smearing, from which the energies are extrapolated to none. r²SCAN+rVV10 (cutoff 570 eV) chose the structures. PBEsol (420 eV) and rev-vdW-DF2 (420 eV) relaxed those again wherever they give a value, with no wider search. Each of these has its own lattice constant. In our DFT code each final energy had a search for lower electronic states with collinear spins, which doesn't try every magnetic order. There is no spin–orbit, zero-point or thermal term, and no vibrations were calculated. The free atom is in each method's lowest state, which needn't be the real atom's.", "search": "The learned potentials PET-MAD-S v1.6.0 and PET-OMat-S v1.0.0 (with D3) and a third one relaxed 550 random, grown and altered starts, and any that split or came within 4.3 Å of its periodic image was dropped. r²SCAN+rVV10 at 450 eV on a 2×2 k-mesh shifted off Γ began to relax 22 of their low structures, and went on with 8, of which 3 had the full settings. A potential also chose some of the relaxations' steps, but every structure here ends on DFT's own forces (at most 0.06 eV/Å, or 0.08 in the other relaxed methods). In PBEsol the lone adatom is a lower one, at another site or spin than the one that is printed, from a separate search for its diffusion in the same cell. The clusters had no such search, so that is left out of the agreement on the binding's sign.", "definitions": "A cluster is heaped if an atom sits on top of others, or stands over 1.2 Å above one and clearly further from the slab, so an upright one counts. Any other is called flat, and can be tilted, puckered or even three-dimensional. Either may be a saddle. One under which a bond of the slab has parted counts apart, as reacted. Reactions, alloying and defects weren't searched for. But for their difference, the energies are of the lower of flat and heaped, and a positive binding is a gain.", "known_errors": "This method missed our own marks against measurements. In r²SCAN+rVV10, dimers' binding on metals had a median error of 47% (0.09 eV; always guessing the measured median gives 34%), too strong in 6 of 14, with the right sign in 10 of 11 changes over 0.1 eV. Lone atoms' binding, nearly all on metals, had a median error of 26% (0.53 eV; always guessing the measured median gives 15%), too strong in 21 of 26, with the right sign in 48 of 62 changes over 0.1 eV. Whether the flat cluster of six is the lower gave the observed wetting in 50 of 59 pairs, and wrongly said 'wets' in 9 and 'does not wet' in 0, while guessing that metals alone are wetted gets 50. No nitride, silica or passivated face was among these. A search of twice the effort from another seed, on 25 random pairs of this sort, ended over 0.1 eV lower for 8 of 129 structures and as much higher for 1 (by at most 1.2 eV, or 11% of that one's binding against free atoms). It found 6 forms that the first hadn't, and missed 3. With a denser mesh (and a metal one layer thicker) or a wider sheet, the binding per atom of 12 clusters of four against free atoms moved by at most 0.09 eV (2%). Heaped less flat moved by at most 0.11 eV (10% of its mean size), but for one case whose new search missed the lowest heap, by 2.0 eV.", "note": "Its flat form's atoms differ in height by 1.0 Å, so that form isn't a level layer.", "energies_eV": {"heaped less flat, for the whole cluster (positive if flat is lower)": {"r²SCAN+rVV10": -1.34, "PBEsol": -1.13, "rev-vdW-DF2": -1.29}, "binding per atom, against lone adatoms": {"r²SCAN+rVV10": 2.77, "PBEsol": 2.86, "rev-vdW-DF2": 2.75}, "binding of the last atom, against a lone adatom": {"r²SCAN+rVV10": 3.73, "PBEsol": 3.74, "rev-vdW-DF2": 3.58}, "energy per atom over the bulk metal": {"r²SCAN+rVV10": 3.63, "PBEsol": 3.63, "rev-vdW-DF2": 3.44}, "binding per atom, against free atoms": {"r²SCAN+rVV10": 3.95, "PBEsol": 4.74, "rev-vdW-DF2": 4.27}, "binding against two clusters, of 3 and 2 atoms": {"r²SCAN+rVV10": 4.13, "PBEsol": 4.32, "rev-vdW-DF2": 4.07}}, "agreement_on_the_sign": {"heaped less flat, for the whole cluster (positive if flat is lower)": "all 3 methods agree", "binding per atom, against lone adatoms": "all 2 methods agree"}, "structures_in_r²SCAN+rVV10": {"surface_cell_ang": [[12.27, 0.0], [6.14, 10.63]], "flat": {"shape": "three-dimensional", "raised_atoms": 0, "distances_between_neighbours_ang": [2.44, 2.46, 2.47, 2.48, 2.52, 2.53, 2.56], "each_atom's_nearest_in_the_slab_ang": ["C 2.17, C 2.20", "C 3.22", "C 2.08, C 2.24", "C 2.11, C 2.38", "C 2.12, C 2.31"], "heights_over_the_clean_slab's_highest_atom_but_H_ang": [2.41, 3.11, 2.2, 2.11, 2.28], "largest_move_of_a_slab_atom_but_H_ang": 0.35, "bader_charge_e": 0.44, "atoms'_Hirshfeld_moments_muB": [1.2, 1.1, 0.4, 0.9, 1.1], "moment_of_the_cell_muB": 5.0, "work_function_eV": 4.92, "binding_within_the_cluster_lifted_off_and_frozen_eV": 16.86, "binding_of_that_frozen_cluster_to_the_slab_eV": 1.57, "distance_to_its_periodic_image_ang": 7.8, "atoms_from_its_middle_ang": ["Ir -1.84 0.27 -0.01", "Ir 0.54 0.36 0.68", "Ir -0.48 2.39 -0.22", "Ir 2.12 -1.23 -0.31", "Ir -0.34 -1.79 -0.14"], "nearest_slab_atoms_ang": ["C -0.67 1.67 -2.15", "C 1.76 -1.19 -2.39", "C -0.67 -1.20 -2.15", "C -1.95 0.95 -2.07", "C -1.95 -0.49 -2.08", "C -0.69 3.10 -2.33", "C -0.69 -2.64 -2.26", "C 3.00 -0.47 -2.38", "C 1.76 -2.63 -2.48", "C 0.52 -0.45 -2.49", "C 0.55 3.79 -2.46", "C 0.54 0.93 -2.48", "C 0.54 -3.34 -2.45", "C -1.93 3.79 -2.37", "C 4.23 -1.19 -2.43", "C -3.18 1.66 -2.31", "C -3.17 -1.20 -2.26", "C -1.93 -3.33 -2.33", "C 2.99 -3.32 -2.50", "C 2.99 0.95 -2.50", "C 1.77 3.06 -2.53", "C 4.23 -2.61 -2.48", "C 1.77 1.65 -2.55"]}, "heaped": {"shape": "three-dimensional", "raised_atoms": 3, "distances_between_neighbours_ang": [2.38, 2.39, 2.41, 2.42, 2.48, 2.49, 2.49, 2.58], "each_atom's_nearest_in_the_slab_ang": ["C 4.11", "C 4.17", "C 4.22", "C 2.15, C 2.43, C 2.46", "C 2.14, C 2.41, C 2.45"], "heights_over_the_clean_slab's_highest_atom_but_H_ang": [4.11, 4.08, 4.22, 2.14, 2.13], "largest_move_of_a_slab_atom_but_H_ang": 0.1, "bader_charge_e": 0.29, "atoms'_Hirshfeld_moments_muB": [1.2, 0.4, 0.6, 0.4, 0.5], "moment_of_the_cell_muB": 3.0, "work_function_eV": 4.32, "binding_within_the_cluster_lifted_off_and_frozen_eV": 17.8, "binding_of_that_frozen_cluster_to_the_slab_eV": 1.95, "distance_to_its_periodic_image_ang": 9.7, "atoms_from_its_middle_ang": ["Ir -0.52 1.50 0.77", "Ir -0.63 -1.07 0.74", "Ir 1.46 0.15 0.88", "Ir -1.22 0.36 -1.19", "Ir 0.91 -0.93 -1.20"], "nearest_slab_atoms_ang": ["C 0.44 -0.70 -3.28", "C -0.82 0.03 -3.28", "C 0.43 -2.13 -3.24", "C -0.81 1.45 -3.33", "C 1.67 0.02 -3.33", "C -2.05 -0.70 -3.25", "C -2.04 2.15 -3.33", "C 2.89 -0.70 -3.33", "C 1.67 -2.84 -3.32", "C -3.28 0.02 -3.33", "C 2.89 -2.13 -3.36", "C -3.28 1.43 -3.36", "C 0.43 2.15 -3.36", "C -0.81 -2.83 -3.27", "C 1.66 1.44 -3.36", "C -2.04 -2.12 -3.27"]}}, "lone_adatom": {"binding_against_the_free_atom_eV": {"r²SCAN+rVV10": 1.18, "PBEsol": 1.88, "rev-vdW-DF2": 1.52}, "in_r²SCAN+rVV10": {"each_atom's_nearest_in_the_slab_ang": ["C 2.06, C 2.06"], "heights_over_the_clean_slab's_highest_atom_but_H_ang": [2.18], "largest_move_of_a_slab_atom_but_H_ang": 0.25, "bader_charge_e": 0.1, "atoms'_Hirshfeld_moments_muB": [1.0], "moment_of_the_cell_muB": 1.0, "work_function_eV": 4.16}}, "free_atom's_unpaired_electrons": {"r²SCAN+rVV10": 3.0, "PBEsol": 3.0, "rev-vdW-DF2": 3.0, "r²SCAN+rVV10 in VASP": 3.0}, "bulk_metal_cohesive_energy_eV": {"r²SCAN+rVV10": 7.58, "PBEsol": 8.38, "rev-vdW-DF2": 7.71}, "clean_slab_in_r²SCAN+rVV10": {"work_function_eV": 4.27}, "other_runs": "Those of the lone adatom, the clean slab and the other references are in this pair's record of two atoms, and each smaller cluster's in its own.", "run_times": ["relaxations with a learned potential, and not DFT, 5 runs (55 atoms): 1 to 11 s each on one shared H100.", "search for a cluster's structures on the learned potential PET-MAD-S v1.6.0 (55 atoms): 255 s on 8 vCPUs (Intel Xeon).", "search for a cluster's structures on the learned potential PET-OMat-S v1.0.0 (55 atoms): 413 s on 8 vCPUs (AMD EPYC).", "r²SCAN+rVV10 points of a first look at a cluster, in our DFT code, 10 runs (55 atoms): 146 to 275 s each on 8 vCPUs (AMD EPYC).", "r²SCAN+rVV10 points of a first look at a cluster (first steps chosen on PET-MAD-S v1.6.0, corrected to them), in our DFT code, 8 runs (55 atoms): 137 to 293 s each on 8 vCPUs (AMD EPYC).", "r²SCAN+rVV10 points of a first look at a cluster (first steps chosen on PET-OMat-S v1.0.0, corrected to them), in our DFT code, 4 runs (55 atoms): 214 to 260 s each on 8 vCPUs (AMD EPYC).", "r²SCAN+rVV10 points that relax a cluster, in our DFT code, 4 runs (55 atoms): 150 to 659 s each on 8 vCPUs (AMD EPYC).", "r²SCAN+rVV10 points that relax a cluster (first steps chosen on PET-OMat-S v1.0.0, corrected to them), in our DFT code (55 atoms): 225 s on 8 vCPUs (AMD EPYC).", "r²SCAN+rVV10 points that relax a cluster (first steps chosen on PET-MAD-S v1.6.0, corrected to them), in our DFT code, 3 runs (55 atoms): 174 to 444 s each on 8 vCPUs (AMD EPYC).", "r²SCAN+rVV10 points that relax a cluster, with the search for lower states, in our DFT code, 2 runs (55 atoms): 454 to 1,145 s each on 16 vCPUs (AMD EPYC).", "r²SCAN+rVV10 points that relax a cluster, with the search for lower states (first steps chosen on PET-MAD-S v1.6.0, corrected to them), in our DFT code (55 atoms): 1,083 s on 16 vCPUs (AMD EPYC).", "PBEsol points that relax a cluster, with the search for lower states, in our DFT code, 2 runs (55 atoms): 387 to 646 s each on 16 vCPUs (Intel Xeon).", "rev-vdW-DF2 points that relax a cluster, with the search for lower states, in our DFT code, 2 runs (55 atoms): 297 to 341 s each on 16 vCPUs (AMD EPYC).", "r²SCAN+rVV10 single points of a cluster lifted off its slab, with the search for lower states, in our DFT code, 2 runs (5 atoms): 350 to 1,029 s each on 8 vCPUs (AMD EPYC)."]}